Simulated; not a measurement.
{"formula": "Cs3ScSb2", "space_group": "Ibam", "property": "effective masses", "method": {"name": "r²SCAN+rVV10 without spin–orbit coupling or phonons, as the bare bands' conductivity masses, averaged over each edge's carriers at 300 K", "program": "The DFT code and BoltzTraP2 26.3.1", "known_error": "In our tests against HSE06 with spin–orbit coupling, r²SCAN's mean masses were 8% off for the electrons of 12 semiconductors and 13% off for the holes of nine, which were mostly too light."}, "notes": ["A carrier's mass is the harmonic mean over directions.", "The distance to the next band is the least at one k-point, among the states within 0.1 eV of the edge.", "Spin–orbit coupling on its heavy atoms can change the masses markedly.", "The remaining notes are on the crystal's structure and ground state.", "Without spin–orbit coupling, a narrow gap in r²SCAN+rVV10 of a compound of Sb, Te, Hg or Tl can be too wide as well as too narrow."], "values": {"electron_mass_mₑ": 0.8, "electron_masses_by_direction_mₑ": {"along a": 0.6, "along b": 0.89, "along c": 1.1}, "electron_density_of_states_mass_mₑ": 0.73, "effective_density_of_conduction_states_at_300_K_per_cm3": 1.6e+19, "conduction_bottom_at": "Γ", "distance_to_the_next_conduction_band_eV": 0.26, "hole_mass_mₑ": 0.69, "hole_masses_by_direction_mₑ": {"along c": 0.43, "along a": 0.51, "along b": 9.4}, "hole_density_of_states_mass_mₑ": 1.1, "effective_density_of_valence_states_at_300_K_per_cm3": 3e+19, "valence_top_at": "Γ", "distance_to_the_next_valence_band_eV": 0.36}, "structure": {"cell": {"a": 8.991, "b": 16.559, "c": 7.503}, "sites": [["Cs", "4a", 0, 0, 0.25], ["Cs", "8j", 0.2254, 0.3207, 0], ["Sc", "4b", 0.5, 0, 0.25], ["Sb", "8j", 0.1771, 0.592, 0]], "relaxed_in": "r²SCAN+rVV10", "starting_structure": "a guess, made by putting other elements into another crystal's structure, and relaxing or resizing it with learned potentials"}, "ground_state": {"method": "r²SCAN+rVV10", "program": "dft", "energy_above_hull_meV_per_atom": 0, "magnetic_order": "none"}, "run_times": {"this_property": ["r²SCAN+rVV10 single point with band energies, 5 runs (12 atoms, 48 k-points): from 18 s (bands at 148 k-points) to 48 s (bands at 320 k-points) on 16 vCPUs (Intel Xeon), summing to 2.4 min.", "r²SCAN+rVV10 single point with band energies (12 atoms, 48 k-points, bands at 9 k-points): 24 s on 4 vCPUs (Intel Xeon).", "BoltzTraP2, band interpolation and Boltzmann transport (12 atoms, 5 bands, 254 irreducible k-points): 6 s on 4 vCPUs (Intel Xeon).", "Together these used 40 vCPU-minutes."]}}